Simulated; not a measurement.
{"formula": "LaMnRuC2", "space_group": "I-4m2", "property": "magnetocrystalline anisotropy and orbital moments", "method": {"name": "r²SCAN with spin–orbit coupling, in the projected form, by second variation, summed by tetrahedra", "program": "dft", "known_error": "On 20 ferromagnetic metals in our tests, given their measured structures and orders, it had the measured easy direction for 16 and the anisotropy constant within a factor of two for 10, but another order can reverse its sign. r²SCAN has no unique form for spins that can tilt. On 60 random magnets with small cells, in the DFT code but with smearing, older PAW data and coarser k-meshes, the spin–orbit part in its multicollinear form, which we trust less, differed from the projected form's by a median of 21%, and had the other sign for 6. In the projected form, second variation came within 10% of self-consistent runs for 56 of the 58 of those that had both."}, "notes": ["The anisotropy field is 2K/M, the magnetic hardness is √(K/μ₀M²), and the bound on the energy product is for a coercivity as large as that field.", "The anisotropy is for 0 K, and includes the dipolar energy. We haven't tested the orbital moments against measurements.", "The remaining notes are on the crystal's structure and ground state.", "r²SCAN can give a metal moments that are too large, or that the real one lacks, and can choose the wrong order."], "values": {"anisotropy_constant_MJ_per_m3": 1.61, "anisotropy_energy_meV_per_magnetic_atom": 0.7, "easy_axis": "c", "direction_is_clear_of_the_k_point_error": true, "anisotropy_field_T": 10, "magnetic_hardness_parameter": 3.58, "bound_on_the_energy_product_kJ_per_m3": 31, "spin_magnetisation_T": 0.4, "orbital_moments_μB": {"spins along c": {"La": -0.009, "Mn": 0.027, "Ru": 0.01}, "spins along a": {"La": -0.008, "Mn": 0.028, "Ru": 0.01}}}, "structure": {"cell": {"a": 3.57, "c": 10.946}, "sites": [["La", "2a", 0, 0, 0], ["Mn", "2c", 0, 0.5, 0.25], ["Ru", "2d", 0, 0.5, 0.75], ["C", "4e", 0, 0, 0.3455]], "relaxed_in": "r²SCAN", "starting_structure": "a guess, made by putting other elements into a known structure and scaling its cell"}, "ground_state": {"method": "r²SCAN", "program": "dft", "energy_above_hull_meV_per_atom": 150, "magnetic_order": "ferromagnetic"}, "notes_on_the_results": {"notes": ["Spin–orbit coupling is added to the collinear state by second variation. In r²SCAN the spin moments within atomic spheres are La −0.09, Mn 2.45, Ru 0.04, C −0.09 μB.", "The easy axis is c. Spins at right angles to it, along a, cost 0.70 meV per magnetic atom more, so K = 1.61 MJ/m³, to within about 0.10 from the k-points and how they are summed.", "In meV per magnetic atom, the energy along a less that along c is made of +0.75 from spin–orbit coupling in second variation with smearing, −0.02 from removing the smearing and −0.03 from the dipolar fields between the atoms (without a sample's shape). Half the change in each element's spin–orbit energy is La +0.07, Mn +0.40, Ru +0.26, C +0.00. That splits what two elements cause together equally between them, and would add up to the first part if second order were exact.", "Orbital moments are means over a site's atoms, projected on orthogonalised (Löwdin) atomic orbitals, in second variation, and positive where parallel to the atom's spin.", "The dipolar part is summed over the spin density of the run without spin–orbit coupling. It leaves out each atom's field on itself, taking an atom to be all the points that lie nearest to it. With touching spheres as the atoms, it would be −0.02 meV per magnetic atom, in place of −0.03.", "In its projected form, r²SCAN sees the spin density only along the direction that is being tested, so a tilt of the spins away from that direction has no exchange field.", "The finest k-mesh has 15,552 points. The directions' energies are summed on it by tetrahedra, which have no smearing but converge more slowly with the k-mesh. The density, the spin and orbital moments and the elements' shares have a Gaussian smearing of 0.1 eV. The PAW data and the cutoff, of 528 eV, are the defaults of the DFT code."]}, "run_times": {"this_property": ["r²SCAN single point (5 atoms, 576 k-points, spin-polarised): 10 s on 4 vCPUs (Intel Xeon).", "NumPy and SciPy, dipolar sum over the spin density: 2 s on 4 vCPUs (Intel Xeon).", "r²SCAN single point with force-theorem magnetic anisotropy, continued from the converged state, 2 runs (5 atoms, 576 k-points, spin-polarised): 74 s (4,608-point k-mesh for the non-self-consistent bands) and 3.1 min (15,552-point k-mesh for the non-self-consistent bands) on 4 vCPUs (Intel Xeon).", "Together these used 18 vCPU-minutes."]}}